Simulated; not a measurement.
{"formula": "RhPdSn2", "space_group": "Pmc2_1", "property": "orbital make-up of the electronic states", "method": {"name": "r²SCAN, with Löwdin's projections of the states", "program": "our DFT code", "known_error": "In our tests on 61 crystals, our DFT code and VASP agreed within 0.05 eV on a centre and 1 point on a share nine times in ten, but another choice of orbitals often changes a share by 10 to 60% of itself, and typically moves a centre by 0.1 eV, or by 0.3 for an early metal's d and 0.7 for a metal's p."}, "notes": ["Our DFT code projects the states on free atoms' orbitals, made orthogonal by Löwdin's method, and our own script averages over energy, so counts and shares are approximate.", "A shell's centre is the mean energy of the middle 80% of its filled states, over all its element's atoms, and its marks are the means around their 10% and 90% points. Its count includes its share of the bonds, so a formally empty shell has one too.", "Energies are from the Fermi level, and states are counted down to −12 eV, or −17 for Sn 5s and Sn 5p. A shell may have gaps between its marks, so its centre is a mean and needn't be a level. Weight in a distant band can pull a mark far out, and the centre too.", "Densities of states are of both spins, and are converged to about 5%, except beside narrow peaks and in dips. Those at the Fermi level are averaged over about 0.1 eV, so beside a steep edge they take in its tail.", "The rest of the states lies in shells that aren't named, such as most elements' outer s, or in no orbital, as between the atoms. Most metals' empty p shells aren't projected on, so their neighbours' counts and shares take in part of that weight.", "These states are calculated without spin–orbit coupling, which would split Sn 5p."], "values": {"filled_shells": {"Rh 4d": {"electrons_per_atom": 8.5, "centre_eV": -2.55, "lower_mark_eV": -4.5, "upper_mark_eV": -1.2}, "Pd 4d": {"electrons_per_atom": 9.3, "centre_eV": -3.48, "lower_mark_eV": -5.0, "upper_mark_eV": -2.1}, "Sn 5s": {"electrons_per_atom": 1.4, "centre_eV": -7.6, "lower_mark_eV": -9.6, "upper_mark_eV": -2.5}, "Sn 5p": {"electrons_per_atom": 2.5, "centre_eV": -3.32, "lower_mark_eV": -6.7, "upper_mark_eV": -0.7}}, "states_at_the_fermi_level_per_eV_per_atom": 0.31, "mean_states_per_eV_per_atom_in_ranges_from_the_fermi_level": {"−1.5 to 0 eV": 0.52, "−0.3 to 0 eV": 0.33, "0 to 0.3 eV": 0.33, "0 to 1.5 eV": 0.32}, "shares_at_the_fermi_level_percent": {"Sn 5p": 46, "Rh 4d": 29, "Pd 4d": 12, "Sn 5s": 8, "the rest": 6}, "states_at_the_fermi_level_per_eV_per_atom_of_its_element": {"Rh 4d": 0.36, "Pd 4d": 0.14, "Sn 5s": 0.05, "Sn 5p": 0.29}}, "structure": {"cell": {"a": 3.926, "b": 6.585, "c": 5.887}, "sites": [["Rh", "2a", 0, 0.0438, 0], ["Pd", "2b", 0.5, 0.4473, 0.0157], ["Sn", "2a", 0, 0.3315, 0.312], ["Sn", "2b", 0.5, 0.1525, 0.7086]], "relaxed_in": "r²SCAN", "starting_structure": "a guess, made by putting other elements into another crystal's structure, and relaxing or resizing it with learned potentials"}, "ground_state": {"method": "r²SCAN", "program": "our DFT code", "energy_above_hull_meV_per_atom": 0, "magnetic_order": "none"}, "notes_on_the_results": {"notes": ["Within 1.5 eV of the Fermi level the density of states, per eV and atom and averaged over about 0.1 eV, is highest (1.00) at the lower end of that range. Within 1.5 eV of the Fermi level it is lowest (0.29) at +0.65 eV."]}, "run_times": {"this_property": ["Our DFT code, r²SCAN single point with density of states (8 atoms, 324 k-points, 1,870-point k-mesh for the density of states): 43 s on 16 vCPUs (AMD EPYC)."]}}